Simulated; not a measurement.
{"formula": "Fr2HgF4", "space_group": "I4/mmm", "property": "band gap", "method": {"name": "HSE06, without phonons or spin–orbit coupling, but for the values that name the coupling", "program": "dft", "known_error": "In our tests on 150 semiconductors to which it gave 1 to 4 eV, HSE06 missed the measured gap by 0.3 eV on average, and was up to about 1 eV too narrow in ionic ones."}, "notes": ["HSE06's band edges were sought on its k-mesh, at points where the ground state's bands lie at or near their edges, and where its own levels pointed to a narrower gap. So a place that symmetry doesn't fix is usually taken from those bands, and is only rough.", "The change that spin–orbit coupling makes to the gap is from HSE06 made self-consistent with it.", "In our tests on 16 gaps under 4 eV, HSE06 with the coupling was 0.2 eV narrower than measured on average, and it can be 1 eV narrower in an ionic crystal.", "Coordinates of k are in the reciprocal axes of the conventional cell.", "The remaining notes are on the crystal's structure and ground state.", "Nearly all the compounds of Fr from which the hull is built are copies of like elements' compounds, so a missing competing phase is likelier than usual."], "values": {"band_gap_eV": 3.69, "gap_type": "indirect", "valence_top_at": "zone-boundary point k = (0.5, 0.5, 0)", "conduction_bottom_at": "Γ", "least_direct_gap_eV": 5.12, "least_direct_gap_at": "near k = (0.2, 0, 0)", "band_gap_with_spin_orbit_eV": 3.58, "least_direct_gap_with_spin_orbit_eV": 4.94}, "structure": {"cell": {"a": 4.682, "c": 14.849}, "sites": [["Fr", "4e", 0, 0, 0.3559], ["Hg", "2a", 0, 0, 0], ["F", "4c", 0, 0.5, 0], ["F", "4e", 0, 0, 0.1505]], "relaxed_in": "r²SCAN", "starting_structure": "a guess, made by putting other elements into another crystal's structure, with its cell estimated from like compounds, by learned potentials and a fit to DFT's volumes"}, "ground_state": {"method": "r²SCAN", "program": "dft", "energy_above_hull_meV_per_atom": 0, "band_gap_eV": 2.52, "band_gap_with_spin_orbit_eV": 2.41, "magnetic_order": "none"}, "run_times": {"this_property": ["HSE06 single point with band energies, 2 runs (7 atoms): 11 s (32 k-points, bands at 1 k-point) and 23 s (75 k-points, bands at 5 k-points) on 16 vCPUs (Intel Xeon).", "HSE06+SOC single point with band energies (7 atoms, 32 k-points, bands at 1 k-point): 3.3 min on 32 vCPUs (Intel Xeon).", "Together these used 1.9 vCPU-hours."]}}